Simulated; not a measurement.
{"material": "Pm-3m LuMg(111) on P4₂/mnm MgTa₂O₆(101)", "family": "metals on semiconductors and insulators", "design": {"substrate": "MgTa2O6", "film": "LuMg", "fit": 1}, "method": "One abrupt interface between two stoichiometric slabs in vacuum, at 0 K, with the film strained to the substrate. Indices are on the axes of each space group's standard setting. Each crystal was relaxed beforehand in r²SCAN+rVV10 in VASP. The learned potential PET-MAD ranked its faces and endings, and with D3 chose the arrangement, and but for magnetic metals and some other magnets set the film's thinning and inner displacements and each slab's far face, which DFT holds as they are. r²SCAN+rVV10 in our DFT code (PAW, 480 eV, dipole correction) relaxed up to 6 Å on each side of the interface, and the same atoms of each slab alone, for up to three pairs of endings. The values are those of the pair with the highest work of separation less the cost of its two cuts, which is the potential's less what the bare slabs gain in DFT. Band edges are those of the unstrained bulk crystals in HSE06, plus any spin–orbit shift from r²SCAN in VASP, lined up by the atoms' potentials in each slab's middle, and followed to the interface along any field there.", "check_against_measurements": {"summary": "The barriers were compared with published measurements on 249 pairs, whatever face was measured and with a pair's two barriers related by its measured gap, and were 0.45 eV off for electrons and 0.53 for holes (root mean square), with the largest misses on wide gaps. Their differences between two substrates under one metal beat predicting none, though for electrons only narrowly without the gaps of over 5 eV, but those between two metals on one substrate didn't: they were 0.44 eV off against 0.38, though 70% of those measured at 0.2 eV or more had the right sign. The works were compared with those of 62 pairs, mostly from liquid drops on ceramics or glass and then raised by 28% (the median by which the solid metals' calculated surface energies exceed their liquids' measured surface tensions), and were 0.76 J/m² too high on average, most of all on nitrides, SiC and diamond, and their differences were worse than predicting none (1.04 against 0.54 J/m²). The dipole is unchecked. Where two metals' barriers were calculated to differ by 0.65 eV or more, the measured difference was typically a third of that, so a ranking of metals is the calculation's, and may not hold in real contacts. The 25 electron barriers that were calculated at 0.6 eV or less, with 1.5 eV or more for holes, were 0.5 eV too low on average. About a fifth of the library was added after this comparison: most of its magnets, ordered alloys and semimetals, every crystal of over 24 atoms, and those with Pr, Nd or a noble gas. Eleven electron barriers with those metals, seven of them Cr's, were then 0.77 eV off, or 0.43 without Cr on BN, which was 2.2 eV too low. Three more were stopped unfinished.", "properties": {"electron barrier": {"bar": "missed, with an error in a change of substrate of 0.63 eV, against a bar of 0.40 and 1.31 for predicting no change", "least_change_taken_as_resolved": "0.65 eV"}, "hole barrier": {"bar": "missed, with an error in a change of substrate of 0.80 eV, against a bar of 0.40 and 1.71 for predicting no change", "least_change_taken_as_resolved": "0.8 eV"}}, "failed": {"a barrier's change between two metals on one substrate": "an error of 0.44 eV, against a bar of 0.40 and 0.38 for predicting no change", "work of separation": "an error in a change of 1.04 J/m², against a bar of 0.45 and 0.54 for predicting no change"}}, "known_limit": "Against measurements of liquid metals on crystals with a gap, this method's works of separation did worse than predicting no change. They are those of ideal, clean faces, and can be many times the measured ones, above all on diamond, SiC and nitrides. Where our DFT code holds a lanthanide's 4f shell in the core, it uses pslibrary's PAW files with an added f projector. That projector was set by agreement with VASP, so a repeat in VASP isn't wholly independent.", "warnings": ["The 4f electrons of Lu are held in the core, as for a trivalent atom, by pslibrary's PAW files with an added f projector that was set by agreement with VASP.", "Nothing tests how far the two crystals would react in time, or whether this interface could be grown. Other faces, endings or oxygen contents can give very different values."], "caution": "Some of these results are doubtful; see the notes after them.", "substrate": {"formula": "MgTa2O6", "space_group": "P4_2/mnm", "lattice_lengths_A": [4.706, 4.706, 9.176], "face": "(101)", "cells_in_the_ending": 1, "outer_planes_before_relaxing": "MgO₂, Ta₂O₄ at 1.5 Å, Ta₂O₄ at 2.9 Å (the cut goes through a plane of Mg₂O₄, and leaves it partly filled, with MgO₂)", "on_the_relaxed_bare_face": "each element's outermost atom lies at a depth of 0.0 Å for O, 0.4 Å for Mg and 1.5 Å for Ta", "hse06_gap_eV": 4.44, "r2scan_rvv10_gap_without_spin_orbit_coupling_eV": 3.41, "spin_orbit_coupling_included": true, "bare_ionisation_energy_eV": 7.89, "bare_electron_affinity_eV": 3.44}, "film": {"formula": "LuMg", "space_group": "Pm-3m", "lattice_lengths_A": [3.71, 3.71, 3.71], "face": "(111)", "cells_in_the_ending": 1, "outer_planes_before_relaxing": "Lu, Mg at 1.1 Å, Lu at 2.1 Å", "on_the_relaxed_bare_face": "each element's outermost atom lies at a depth of 0.0 Å for Lu and 0.9 Å for Mg", "note": "The lattice lengths are the unstrained crystal's, and the bare levels the strained film's.", "bare_work_function_eV": 3.0}, "fit": "4 cells of LuMg(111) on 2 of MgTa₂O₆(101), with [1-21] along [010], in 97.1 Å² and 228 atoms; the film is strained by +3.6% and −1.7% in the plane and −0.1% along its normal", "values": {"electron_barrier_eV": 0.27, "hole_barrier_eV": 4.17, "work_of_separation_J_per_m2": 2.33, "shortest_distance_across_A": 2.01, "interface_dipole_eV": -0.72}, "standard_errors": {"electron_barrier_eV": 0.2, "hole_barrier_eV": 0.2, "interface_dipole_eV": 0.2}, "definitions": {"electron_barrier_eV": "The substrate's conduction edge less the Fermi level.", "hole_barrier_eV": "The Fermi level less the substrate's valence edge.", "work_of_separation_J_per_m2": "The energy to part the interface into two relaxed slabs, with the film still strained.", "shortest_distance_across_A": "The shortest distance between an atom of the substrate and one of the film.", "interface_dipole_eV": "How far joining raises the film's levels against the substrate's, from where a common vacuum level puts them.", "standard_errors": "Rough allowances for tied endings, a field in a slab, charge in r²SCAN's bands or a semimetal's gap on the k-mesh. They aren't statistical, and leave out the method's own error."}, "search": ["the learned potential PET-MAD, with D3's dispersion, relaxed 32 placings of 2 pairs of endings, and has a work of separation of 2.32 J/m² for this one", "MgTa₂O₆ ends, before relaxing and in one cell of its face, in MgO₂, Ta₂O₄ at 1.5 Å, Ta₂O₄ at 2.9 Å (the cut goes through a plane of Mg₂O₄, and leaves it partly filled, with MgO₂)", "LuMg ends, before relaxing and in one cell of its face, in Lu, Mg at 1.1 Å, Lu at 2.1 Å"], "other_endings": ["in the same DFT with LuMg ending in Mg, Lu at 1.1 Å, Mg at 2.1 Å, which ranks 0.45 J/m² behind: electron barrier 0.29 eV, hole barrier 4.15 eV, dipole −0.15 eV and work of separation 1.88 J/m², with a bare work function of 3.58 eV for LuMg and Mg–O nearest across (its joined cell's furthest atom, of Lu, moved 1.91 Å; less sure, for charge in r²SCAN's own bands, a rearranged joined cell, the start of a reaction or of mixing and an unsettled relaxation)"], "bonding": "shortest distance across 2.01 Å (Mg–O, the film's atom first); contacts within 1.17 times their covalent radii and 0.7 Å of both atoms' shortest: Mg–O 2.1 per nm² at 2.01–2.13 Å, Lu–O 13.4 per nm² at 2.08–2.58 Å, Mg–Ta 1.0 per nm² at 3.19 Å, Lu–Mg 2.1 per nm² at 3.25–3.65 Å", "structure": {"cell_A": [[9.411, 0.0, 0.0], [0.0, 10.312, 0.0], [0.0, 0.0, 46.08]], "symbols": "O Mg O O O Ta Ta O O O O Ta Ta O O O O Mg Mg O O O O Ta Ta O O O O Ta Ta O O O O Mg Mg O O O O Ta Ta O O O O Ta Ta O O O O Mg Mg O O O O Ta Ta O O O O Ta Ta O O O O Mg Mg O O O O Ta Ta O O O O Ta Ta O O O Mg O O Mg O O O Ta Ta O O O O Ta Ta O O O O Mg Mg O O O O Ta Ta O O O O Ta Ta O O O O Mg Mg O O O O Ta Ta O O O O Ta Ta O O O O Mg Mg O O O O Ta Ta O O O O Ta Ta O O O O Mg Mg O O O O Ta Ta O O O O Ta Ta O O O Mg O Mg Lu Mg Lu Mg Lu Mg Lu Mg Lu Mg Lu Mg Lu Mg Lu Mg Lu Mg Lu Mg Lu Mg Lu Mg Lu Mg Lu Mg Lu Mg Lu Mg Lu Mg Lu Mg Lu Mg Lu Mg Lu Mg Lu Mg Lu Mg Lu", "substrate_atoms": 180, "positions_from_the_learned_potential_A": [[4.17, 10.28, 6.5], [0.15, 1.8, 6.92], [1.29, 3.39, 6.69], [3.35, 2.4, 8.07], [3.88, 7.61, 7.85], [9.25, 9.39, 8.05], [2.14, 4.16, 8.13], [1.37, 5.85, 8.13], [1.13, 0.64, 8.25], [3.34, 10.02, 9.34], [3.77, 4.89, 9.05], [0.02, 6.63, 9.32], [2.4, 1.44, 9.47], [1.37, 3.18, 9.55], [1.0, 8.35, 9.41], [3.75, 2.05, 10.75], [3.34, 7.14, 10.69], [9.37, 3.93, 10.83], [2.32, 8.99, 10.83], [0.97, 5.75, 10.88], [1.41, 0.57, 10.96], [3.24, 4.54, 12.11], [3.81, 9.69, 12.12], [0.0, 1.16, 12.2], [2.35, 6.31, 12.2], [1.4, 8.03, 12.39], [0.95, 2.88, 12.39], [3.3, 1.85, 13.42], [3.76, 7.01, 13.42], [0.0, 8.73, 13.61], [2.35, 3.57, 13.61], [1.46, 5.35, 13.71], [0.9, 0.2, 13.71], [3.76, 4.16, 14.89], [3.3, 9.31, 14.89], [0.0, 6.02, 15.0], [2.35, 0.86, 15.0], [0.95, 7.88, 15.11], [1.4, 2.72, 15.11], [3.25, 6.68, 16.3], [3.81, 1.53, 16.3], [0.0, 3.3, 16.39], [2.35, 8.46, 16.39], [1.4, 10.18, 16.58], [0.95, 5.02, 16.58], [3.3, 4.0, 17.61], [3.76, 9.16, 17.61], [0.0, 0.57, 17.8], [2.35, 5.72, 17.8], [1.46, 7.5, 17.89], [0.9, 2.34, 17.89], [3.76, 6.3, 19.07], [3.3, 1.15, 19.07], [0.0, 8.16, 19.19], [2.35, 3.01, 19.19], [0.95, 10.03, 19.3], [1.4, 4.87, 19.3], [3.25, 8.83, 20.48], [3.81, 3.67, 20.48], [0.0, 5.45, 20.58], [2.35, 0.3, 20.58], [1.4, 2.01, 20.77], [0.95, 7.17, 20.77], [3.3, 6.15, 21.8], [3.76, 0.99, 21.8], [0.02, 2.71, 21.92], [2.34, 7.86, 21.92], [1.47, 9.63, 22.1], [0.89, 4.48, 22.1], [3.72, 8.49, 23.31], [3.35, 3.34, 23.29], [0.03, 10.27, 23.35], [2.36, 5.15, 23.4], [0.98, 1.81, 23.47], [1.45, 7.01, 23.51], [3.32, 0.69, 24.8], [3.61, 5.87, 24.97], [0.02, 7.53, 24.71], [2.38, 2.36, 24.68], [1.4, 4.13, 24.97], [1.01, 9.28, 25.04], [3.3, 8.28, 26.21], [3.76, 3.25, 26.01], [9.18, 4.59, 25.91], [2.21, 10.0, 26.34], [1.5, 1.58, 26.29], [0.68, 6.56, 26.32], [5.49, 4.18, 27.71], [2.51, 6.44, 26.83], [3.66, 0.21, 27.76], [8.88, 10.28, 6.5], [4.86, 1.8, 6.92], [6.0, 3.39, 6.69], [8.05, 2.4, 8.07], [8.59, 7.61, 7.85], [4.54, 9.39, 8.05], [6.85, 4.16, 8.13], [6.07, 5.85, 8.13], [5.84, 0.64, 8.25], [8.05, 10.02, 9.34], [8.48, 4.89, 9.05], [4.72, 6.63, 9.32], [7.1, 1.44, 9.47], [6.07, 3.18, 9.55], [5.71, 8.35, 9.41], [8.46, 2.05, 10.75], [8.04, 7.14, 10.69], [4.66, 3.93, 10.83], [7.02, 8.99, 10.83], [5.68, 5.75, 10.88], [6.12, 0.57, 10.96], [7.95, 4.54, 12.11], [8.51, 9.69, 12.12], [4.71, 1.16, 12.2], [7.06, 6.31, 12.2], [6.11, 8.03, 12.39], [5.66, 2.88, 12.39], [8.01, 1.85, 13.42], [8.46, 7.01, 13.42], [4.71, 8.73, 13.61], [7.06, 3.57, 13.61], [6.16, 5.35, 13.71], [5.6, 0.2, 13.71], [8.46, 4.16, 14.89], [8.01, 9.31, 14.89], [4.71, 6.02, 15.0], [7.06, 0.86, 15.0], [5.66, 7.88, 15.11], [6.11, 2.72, 15.11], [7.96, 6.68, 16.3], [8.51, 1.53, 16.3], [4.71, 3.3, 16.39], [7.06, 8.46, 16.39], [6.11, 10.18, 16.58], [5.66, 5.02, 16.58], [8.01, 4.0, 17.61], [8.46, 9.16, 17.61], [4.71, 0.57, 17.8], [7.06, 5.72, 17.8], [6.16, 7.5, 17.89], [5.6, 2.34, 17.89], [8.46, 6.3, 19.07], [8.01, 1.15, 19.07], [4.71, 8.16, 19.19], [7.06, 3.01, 19.19], [5.66, 10.03, 19.3], [6.11, 4.87, 19.3], [7.96, 8.83, 20.48], [8.51, 3.67, 20.48], [4.71, 5.45, 20.58], [7.06, 0.3, 20.58], [6.11, 2.01, 20.77], [5.66, 7.17, 20.77], [8.01, 6.15, 21.8], [8.46, 0.99, 21.8], [4.69, 2.71, 21.92], [7.06, 7.88, 21.95], [6.16, 9.63, 22.12], [5.6, 4.47, 22.08], [8.47, 8.43, 23.25], [8.06, 3.27, 23.29], [4.68, 0.01, 23.4], [7.08, 5.11, 23.25], [5.66, 1.82, 23.45], [6.06, 6.97, 23.52], [8.01, 0.54, 24.66], [8.47, 5.84, 24.51], [4.72, 7.67, 24.71], [7.11, 2.22, 24.62], [6.24, 4.15, 24.87], [5.61, 9.28, 25.09], [8.08, 8.36, 25.95], [8.42, 2.86, 26.08], [4.94, 4.78, 26.01], [7.16, 10.0, 26.35], [6.08, 1.44, 26.15], [5.45, 6.71, 26.42], [7.94, 5.38, 27.17], [7.18, 7.18, 27.26], [6.4, 9.06, 27.91], [7.81, 3.17, 39.58], [6.17, 5.75, 38.47], [4.55, 3.17, 37.81], [7.68, 3.17, 36.59], [6.09, 5.75, 35.41], [4.47, 3.17, 34.46], [7.61, 3.17, 33.39], [5.96, 5.67, 32.28], [4.35, 3.18, 31.02], [7.63, 3.2, 30.29], [5.66, 5.47, 29.22], [4.72, 2.14, 27.66], [7.81, 8.33, 39.58], [6.17, 0.59, 38.47], [4.55, 8.33, 37.81], [7.68, 8.33, 36.59], [6.09, 0.6, 35.41], [4.47, 8.33, 34.46], [7.61, 8.33, 33.39], [6.02, 0.66, 32.26], [4.46, 8.46, 31.35], [7.45, 8.0, 30.34], [6.72, 0.37, 29.29], [4.38, 8.45, 28.13], [3.1, 5.75, 39.58], [1.46, 8.33, 38.47], [9.26, 5.75, 37.81], [2.97, 5.75, 36.59], [1.38, 8.33, 35.41], [9.18, 5.75, 34.46], [2.9, 5.75, 33.39], [1.25, 8.38, 32.22], [9.12, 5.68, 31.52], [2.77, 6.18, 30.3], [0.68, 8.9, 28.82], [0.0, 5.87, 28.57], [3.1, 0.6, 39.58], [1.46, 3.17, 38.47], [9.26, 0.59, 37.81], [2.97, 0.6, 36.59], [1.38, 3.17, 35.41], [9.18, 0.6, 34.46], [2.9, 0.6, 33.39], [1.32, 3.14, 32.19], [9.09, 0.53, 31.14], [2.82, 0.51, 29.94], [1.74, 3.53, 29.07], [9.31, 1.57, 27.71]], "relaxed_positions_A": [[4.17, 10.28, 6.5], [0.15, 1.8, 6.92], [1.29, 3.39, 6.69], [3.35, 2.4, 8.07], [3.88, 7.61, 7.85], [9.25, 9.39, 8.05], [2.14, 4.16, 8.13], [1.37, 5.85, 8.13], [1.13, 0.64, 8.25], [3.34, 10.02, 9.34], [3.77, 4.89, 9.05], [0.02, 6.63, 9.32], [2.4, 1.44, 9.47], [1.37, 3.18, 9.55], [1.0, 8.35, 9.41], [3.75, 2.05, 10.75], [3.34, 7.14, 10.69], [9.37, 3.93, 10.83], [2.32, 8.99, 10.83], [0.97, 5.75, 10.88], [1.41, 0.57, 10.96], [3.24, 4.54, 12.11], [3.81, 9.69, 12.12], [0.0, 1.16, 12.2], [2.35, 6.31, 12.2], [1.4, 8.03, 12.39], [0.95, 2.88, 12.39], [3.3, 1.85, 13.42], [3.76, 7.01, 13.42], [0.0, 8.73, 13.61], [2.35, 3.57, 13.61], [1.46, 5.35, 13.71], [0.9, 0.2, 13.71], [3.76, 4.16, 14.89], [3.3, 9.31, 14.89], [0.0, 6.02, 15.0], [2.35, 0.86, 15.0], [0.95, 7.88, 15.11], [1.4, 2.72, 15.11], [3.25, 6.68, 16.3], [3.81, 1.53, 16.3], [0.0, 3.3, 16.39], [2.35, 8.46, 16.39], [1.4, 10.18, 16.58], [0.95, 5.02, 16.58], [3.3, 4.0, 17.61], [3.76, 9.16, 17.61], [0.0, 0.57, 17.8], [2.35, 5.72, 17.8], [1.46, 7.5, 17.89], [0.9, 2.34, 17.89], [3.76, 6.3, 19.07], [3.3, 1.15, 19.07], [0.0, 8.16, 19.19], [2.35, 3.01, 19.19], [0.95, 10.03, 19.3], [1.4, 4.87, 19.3], [3.25, 8.83, 20.48], [3.81, 3.67, 20.48], [0.0, 5.45, 20.58], [2.35, 0.3, 20.58], [1.4, 2.01, 20.77], [0.95, 7.17, 20.77], [3.3, 6.15, 21.8], [3.76, 0.99, 21.8], [0.01, 2.71, 21.96], [2.34, 7.86, 21.96], [1.46, 9.64, 22.08], [0.9, 4.49, 22.08], [3.7, 8.5, 23.31], [3.34, 3.34, 23.3], [0.03, 10.27, 23.38], [2.36, 5.16, 23.42], [0.99, 1.84, 23.5], [1.45, 7.02, 23.52], [3.34, 0.74, 24.86], [3.65, 5.89, 24.97], [-0.01, 7.53, 24.76], [2.37, 2.42, 24.75], [1.37, 4.15, 25.0], [1.02, 9.3, 25.03], [3.3, 8.27, 26.23], [3.76, 3.28, 26.06], [9.07, 4.61, 25.87], [2.24, 10.0, 26.32], [1.51, 1.6, 26.35], [0.64, 6.59, 26.37], [5.53, 4.11, 27.78], [2.51, 6.4, 26.71], [3.66, 0.16, 27.84], [8.88, 10.28, 6.5], [4.86, 1.8, 6.92], [6.0, 3.39, 6.69], [8.05, 2.4, 8.07], [8.59, 7.61, 7.85], [4.54, 9.39, 8.05], [6.85, 4.16, 8.13], [6.07, 5.85, 8.13], [5.84, 0.64, 8.25], [8.05, 10.02, 9.34], [8.48, 4.89, 9.05], [4.72, 6.63, 9.32], [7.1, 1.44, 9.47], [6.07, 3.18, 9.55], [5.71, 8.35, 9.41], [8.46, 2.05, 10.75], [8.04, 7.14, 10.69], [4.66, 3.93, 10.83], [7.02, 8.99, 10.83], [5.68, 5.75, 10.88], [6.12, 0.57, 10.96], [7.95, 4.54, 12.11], [8.51, 9.69, 12.12], [4.71, 1.16, 12.2], [7.06, 6.31, 12.2], [6.11, 8.03, 12.39], [5.66, 2.88, 12.39], [8.01, 1.85, 13.42], [8.46, 7.01, 13.42], [4.71, 8.73, 13.61], [7.06, 3.57, 13.61], [6.16, 5.35, 13.71], [5.6, 0.2, 13.71], [8.46, 4.16, 14.89], [8.01, 9.31, 14.89], [4.71, 6.02, 15.0], [7.06, 0.86, 15.0], [5.66, 7.88, 15.11], [6.11, 2.72, 15.11], [7.96, 6.68, 16.3], [8.51, 1.53, 16.3], [4.71, 3.3, 16.39], [7.06, 8.46, 16.39], [6.11, 10.18, 16.58], [5.66, 5.02, 16.58], [8.01, 4.0, 17.61], [8.46, 9.16, 17.61], [4.71, 0.57, 17.8], [7.06, 5.72, 17.8], [6.16, 7.5, 17.89], [5.6, 2.34, 17.89], [8.46, 6.3, 19.07], [8.01, 1.15, 19.07], [4.71, 8.16, 19.19], [7.06, 3.01, 19.19], [5.66, 10.03, 19.3], [6.11, 4.87, 19.3], [7.96, 8.83, 20.48], [8.51, 3.67, 20.48], [4.71, 5.45, 20.58], [7.06, 0.3, 20.58], [6.11, 2.01, 20.77], [5.66, 7.17, 20.77], [8.01, 6.15, 21.8], [8.46, 0.99, 21.8], [4.69, 2.71, 21.96], [7.08, 7.89, 21.98], [6.16, 9.65, 22.09], [5.6, 4.48, 22.07], [8.47, 8.45, 23.25], [8.06, 3.28, 23.28], [4.69, 0.03, 23.43], [7.05, 5.11, 23.26], [5.67, 1.87, 23.46], [6.05, 6.99, 23.5], [7.98, 0.6, 24.66], [8.43, 5.88, 24.46], [4.74, 7.68, 24.71], [7.11, 2.29, 24.7], [6.22, 4.19, 24.94], [5.58, 9.31, 25.04], [8.07, 8.37, 25.94], [8.42, 2.84, 26.19], [4.95, 4.83, 26.16], [7.18, 10.06, 26.36], [6.04, 1.44, 26.15], [5.53, 6.76, 26.41], [7.9, 5.38, 27.19], [7.23, 7.25, 27.32], [6.31, 9.12, 27.83], [7.94, 3.07, 39.71], [6.3, 5.65, 38.6], [4.68, 3.07, 37.94], [7.81, 3.07, 36.72], [6.22, 5.65, 35.54], [4.61, 3.07, 34.59], [7.74, 3.07, 33.52], [6.11, 5.57, 32.42], [4.43, 3.11, 31.15], [7.72, 3.14, 30.42], [5.78, 5.39, 29.31], [4.69, 2.1, 27.65], [7.94, 8.23, 39.71], [6.3, 0.49, 38.6], [4.68, 8.22, 37.94], [7.81, 8.23, 36.72], [6.22, 0.49, 35.54], [4.61, 8.23, 34.59], [7.74, 8.23, 33.52], [6.12, 0.58, 32.38], [4.55, 8.36, 31.43], [7.56, 7.9, 30.49], [6.75, 0.28, 29.31], [4.39, 8.34, 28.1], [3.23, 5.65, 39.71], [1.59, 8.23, 38.6], [9.39, 5.65, 37.94], [3.11, 5.65, 36.72], [1.51, 8.23, 35.54], [9.31, 5.65, 34.59], [3.04, 5.65, 33.52], [1.37, 8.3, 32.34], [9.3, 5.6, 31.6], [2.85, 6.08, 30.33], [0.66, 8.84, 28.83], [0.02, 5.78, 28.54], [3.23, 0.49, 39.71], [1.59, 3.07, 38.6], [9.39, 0.49, 37.94], [3.11, 0.49, 36.72], [1.51, 3.07, 35.54], [9.31, 0.49, 34.59], [3.04, 0.49, 33.52], [1.4, 3.0, 32.38], [9.19, 0.45, 31.19], [2.89, 0.38, 29.94], [1.75, 3.37, 29.31], [9.32, 1.55, 27.7]], "largest_force_eV_per_A": 0.068}, "notes_on_the_results": {"warnings": ["MgTa₂O₆'s bare levels, and so the dipole, are those of its partly filled plane, and may be far from a real surface's. So may the line-up, where the crystals hardly bond.", "The Fermi level has reached r²SCAN's own conduction band, whose carriers hold it back, so the barriers are less sure. The edges are read just behind the relaxed atoms.", "The joined cell has rearranged, moving an atom of O in MgTa₂O₆ by 2.6 Å, and another search could end elsewhere.", "The crystals have begun to react or mix, and the values include that. These atoms have lost at least half of their shortest bonds to their own crystal, and are bonded to the other: 1 O of MgTa₂O₆ (from Mg to Mg) and 1 O of MgTa₂O₆ (from Mg to Lu)."]}, "run_times": ["structure search with the learned potential PET-MAD and D3 (228 atoms): 855 s on 16 vCPUs (AMD EPYC).", "r²SCAN+rVV10 potentials and edges of a bulk crystal in our DFT code (18 atoms): 7 s on 16 vCPUs (AMD EPYC).", "HSE06 band edges of a bulk crystal in our DFT code (18 atoms): 15 s on 16 vCPUs (Intel Xeon).", "r²SCAN+rVV10 relaxation of a slab in our DFT code, 8 runs (48 to 228 atoms): 125 to 7,513 s each on 16 vCPUs (AMD EPYC, Intel Xeon).", "r²SCAN+rVV10 single point of a slab in our DFT code, 2 runs (228 atoms): 1,481 to 2,164 s each on 60 vCPUs (AMD EPYC, Intel Xeon).", "r²SCAN+rVV10 relaxation of a slab in our DFT code (180 atoms): 171 s on 16 vCPUs (Intel Xeon).", "r²SCAN+rVV10 single point of a slab in our DFT code (180 atoms): 333 s on 16 vCPUs (AMD EPYC).", "r²SCAN+rVV10 single point of a slab in our DFT code, 2 runs (48 atoms): 177 to 183 s each on 16 vCPUs (AMD EPYC)."]}